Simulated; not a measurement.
{"formula": "Ba5As3H", "space_group": "P6_3/mcm", "property": "band gap", "method": {"name": "HSE06, without phonons or spin–orbit coupling, but for the values that name the coupling", "program": "dft", "known_error": "In our tests on 150 semiconductors to which it gave 1 to 4 eV, HSE06 missed the measured gap by 0.3 eV on average, and was up to about 1 eV too narrow in ionic ones."}, "structure": {"cell": {"a": 9.435, "c": 7.482}, "sites": [["Ba", "4d", "1/3", "2/3", 0], ["Ba", "6g", 0.2504, 0, 0.25], ["As", "6g", 0.6065, 0, 0.25], ["H", "2b", 0, 0, 0]], "relaxed_in": "r²SCAN+rVV10", "starting_structure": "a guess, made by putting other elements into another crystal's structure, and relaxing or resizing it with learned potentials"}, "values": {"band_gap_eV": 1.11, "gap_type": "direct", "valence_top_at": "Γ", "conduction_bottom_at": "Γ", "least_direct_gap_eV": 1.11, "band_gap_with_spin_orbit_eV": 1.1}, "ground_state": {"method": "r²SCAN+rVV10", "program": "dft", "energy_above_hull_meV_per_atom": 0, "band_gap_eV": 0.89, "magnetic_order": "none"}, "notes_on_the_results": {"notes": ["The gap with spin–orbit coupling is HSE06's, less the 0.01 eV that the coupling takes from the gap in r²SCAN on this structure."]}, "run_times": {"this_property": ["HSE06 single point with band energies (18 atoms, 36 k-points, bands at 1 k-point): 24 s on 32 vCPUs (Intel Xeon).", "r²SCAN single point, 2 runs (18 atoms): 15 s (3×3×3 k-mesh) and 15 s (80 k-points) on 4 vCPUs (Intel Xeon).", "r²SCAN single point with band energies (18 atoms, 80 k-points, bands at 40 k-points): 12 s on 16 vCPUs (Intel Xeon).", "r²SCAN single point with band energies (18 atoms, 80 k-points, bands at 3 k-points): 17 s on 4 vCPUs (Intel Xeon).", "r²SCAN+SOC single point with band energies (18 atoms, 36 k-points, with a search for the band edges over many further k-points): 32 s on 16 vCPUs (Intel Xeon).", "Together these used 28 vCPU-minutes.", "Of these, the runs added for a study of the band edges with spin–orbit coupling (methods run: r²SCAN, r²SCAN+SOC) used 15 vCPU-minutes.", "A calculation may also rest on runs that weren't added for it."]}}